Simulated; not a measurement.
{"property": "segregation of a dopant, solute or vacancy to a planar fault", "host": "GaP", "host_structure": "zinc-blende", "fault": "antiphase boundary on (1 1 0)", "guest": "Zr on a site of Ga, at a charge of +1", "series": ["Guests on sites of Ga at the antiphase boundary on (1 1 0) in zinc-blende GaP"], "definition": "A segregation energy is that of the cell with the guest at a site, less that with it at the reference, 8.7 Å from the fault's middle. A negative one means that the fault binds the guest. The two elements change places across the boundary, so that as built like atoms bond, as many of each. As the clean fault relaxed, its two sides moved 0.4 Å sideways from the ideal structure's. The cell has a uniform background of opposite charge, and no free carriers. The record is for this charge alone, which needn't be the stable one.", "method": "r²SCAN in VASP 6.6.1, with plane waves and PAW, in a fixed periodic cell of 216 sites, in which the faults lie 17 Å apart and the guest 10.9 Å from its images. The learned potential PET-MAD, which knows no charge, relaxed 20 starts, with the guest or its neighbours pushed off each site. r²SCAN relaxed every atom, from each ideal site and from a form off it, shaken and without symmetry. It took the PAW files P, Ga and Zr_sv, and our own optimiser moved the atoms. Any Bader charges are critic2's, on VASP's grid, and any moments are within the PAW spheres. The plane waves had a cutoff of 350 eV, with Gaussian smearing of 0.01 eV, and energies are taken to zero width. The k-mesh was 2×2×1, shifted off Γ. Each final structure was run with and without spin, unless it had closed shells and a gap of over 0.4 eV, and the lower state kept. HSE06 and PBEsol repeated the main sites as single points on r²SCAN's structures, at 350 and 350 eV. The structures were scaled by 1.001 for PBEsol, which brings the pure host to that functional's own volume. HSE06 began from r²SCAN's spin, at the one k-point (¼, ¼, ¼) and with a coarser grid for the orbitals, and its energies add r²SCAN's change from those to its own mesh and grid. There is no spin–orbit coupling, and no vibration or temperature. Neighbours are listed out to 2.89 Å, or to 1.22 times the nearest one's distance if that is more. The clean fault's and the perfect crystal's values are from smaller cells, with their own meshes and cutoffs. VASP's warning BRMIX is harmless where it comes from starting a charged cell with neutral atoms' densities.", "known_errors": "No segregation energy has been checked against a measurement. Wider or longer cells moved ten guests' energies by 0.003 eV (3%) on average, and at most by 0.019. A search with about three times the starts, and harder shakes, changed one of 32 cases drawn at random by over 0.01 eV: an interstitial H, by 0.08. None of those guests had a lone pair. Any checks and tests that are quoted were made in another program, our DFT code, on like cells. On 33 cases in semiconductors, the two programs' segregation energies differed on average by 0.005 eV (2%) in r²SCAN and 0.004 (2%) in HSE06, and at most by 0.04 of 1.5 eV.", "doubts": ["Some of these results are doubtful; see the notes after them."], "segregation_energy_on_the_site_nearest_the_fault's_middle_eV": {"r2SCAN": 0.577, "HSE06": 0.583, "PBEsol": 0.341}, "agreement": "The methods agree on the sign. They span 0.242, or 48% of their mean size.", "lowest_site_near_the_fault": {"height_ang": -2.88, "segregation_energy_eV": {"r2SCAN": -0.138, "HSE06": -0.127, "PBEsol": -0.128}}, "sites": [{"height_ang": -0.92, "segregation_energy_eV": {"r2SCAN": 0.577, "HSE06": 0.583, "PBEsol": 0.341}, "r2SCAN": {"without_the_guest": {"neighbours_ang": "1 P at 2.362, 2 P at 2.398, 1 Ga at 2.407"}, "neighbours_ang": "2 P at 2.500, 1 Ga at 2.618, 1 P at 2.813, 2 P at 2.984", "move_off_the_site_ang": 0.89, "bader_charge_e": 1.6, "gap_on_a_mesh_that_misses_the_band_edges_eV": 1.05}}, {"height_ang": -2.88, "segregation_energy_eV": {"r2SCAN": -0.138, "HSE06": -0.127, "PBEsol": -0.128}, "r2SCAN": {"without_the_guest": {"neighbours_ang": "2 P at 2.364, 1 P at 2.380, 1 P at 2.406"}, "neighbours_ang": "2 P at 2.509, 1 P at 2.518, 1 P at 2.551", "move_off_the_site_ang": 0.07, "bader_charge_e": 1.8, "gap_on_a_mesh_that_misses_the_band_edges_eV": 0.58}}, {"height_ang": -4.86, "segregation_energy_eV": {"r2SCAN": -0.038}, "r2SCAN": {"without_the_guest": {"neighbours_ang": "1 P at 2.353, 1 P at 2.359, 2 P at 2.367"}, "neighbours_ang": "1 P at 2.496, 3 P at 2.510", "move_off_the_site_ang": 0.03, "bader_charge_e": 1.8, "gap_on_a_mesh_that_misses_the_band_edges_eV": 0.75}}, {"height_ang": -6.76, "segregation_energy_eV": {"r2SCAN": -0.033}, "r2SCAN": {"without_the_guest": {"neighbours_ang": "2 P at 2.367, 2 P at 2.375"}, "neighbours_ang": "2 P at 2.510, 2 P at 2.518", "move_off_the_site_ang": 0.03, "bader_charge_e": 1.8, "gap_on_a_mesh_that_misses_the_band_edges_eV": 0.76}}, {"height_ang": 8.7, "role": "the reference", "stands_at_eV": 0.0, "r2SCAN": {"without_the_guest": {"neighbours_ang": "2 P at 2.361, 2 P at 2.368"}, "neighbours_ang": "2 P at 2.505, 2 P at 2.510", "move_off_the_site_ang": 0.01, "bader_charge_e": 1.8, "gap_on_a_mesh_that_misses_the_band_edges_eV": 0.83}}], "clean_fault_r2SCAN": {"energy_mJ_per_m2": 569, "expansion_along_the_normal_ang": 0.016, "volume_for_each_site_ang3": 20.44}, "perfect_crystal_r2SCAN": {"space_group": "F-43m (216)", "unstrained_cell_to_which_the_indices_refer": {"a_ang": 5.466, "b_ang": 5.466, "c_ang": 5.466, "alpha": 90.0, "beta": 90.0, "gamma": 90.0}, "bulk_modulus_at_fixed_shape_and_sites_GPa": 91, "unstrained_gap_on_its_own_denser_mesh_eV": 1.9}, "structures_r2SCAN": {"about": "The atoms are those nearest the guest, in Å from it, with z along the fault's normal.", "cell_ang": [[0.0, 10.933, 0.0], [-11.596, 0.0, 0.0], [0.0, 0.0, 34.819]], "at_a_height_of_-0.92_ang": ["Zr 0.000 0.000 0.000", "P 2.133 0.983 -0.857", "P -2.133 0.984 -0.856", "Ga 0.002 -2.395 1.056", "P 0.001 -1.550 -2.348", "P 1.953 1.954 1.127", "P -1.951 1.955 1.128", "P 0.001 -0.842 2.987", "Ga 0.002 3.395 1.087", "Ga -1.962 0.495 3.087", "Ga 1.963 0.495 3.087", "Ga -3.928 -0.578 -0.727", "Ga 3.930 -0.578 -0.727", "Ga 1.964 2.417 -2.786", "Ga -1.964 2.417 -2.786", "P -1.995 -3.610 1.189", "P 1.997 -3.610 1.189"], "at_the_reference": ["Zr 0.000 0.000 0.000", "P 0.000 1.460 2.036", "P 0.001 1.460 -2.037", "P 2.046 -1.454 -0.001", "P -2.046 -1.455 -0.001", "Ga -3.908 0.034 -0.001", "Ga 3.909 0.034 -0.001", "Ga -0.001 -0.013 3.916", "Ga 0.001 -0.013 -3.917", "Ga 1.951 -2.771 1.998", "Ga -1.950 -2.771 -2.001", "Ga -1.951 -2.772 1.999", "Ga 1.953 -2.771 -2.000", "Ga 1.978 2.789 1.968", "Ga -1.977 2.789 -1.969", "Ga -1.978 2.789 1.968", "Ga 1.979 2.789 -1.969"]}, "notes_on_the_results": {"doubts": ["The two farthest sites differ by 0.033 eV, or 6% of the largest energy near the fault, so the reference is that uncertain."]}, "run_times": ["r²SCAN relaxation of the perfect crystal, in VASP (2 atoms): 101 s on 16 vCPUs (AMD EPYC).", "a search of a boundary's structures on the learned potential PET-MAD (36 atoms): 53 s on 16 vCPUs (AMD EPYC).", "r²SCAN relaxation of a fault, with single points of it and of the perfect crystal, in VASP (36 atoms): 2,203 s on 32 vCPUs (AMD EPYC).", "a search of a guest's sites and forms on the learned potential PET-MAD (216 atoms): 131 s on 16 vCPUs (AMD EPYC).", "r²SCAN runs of the wide cell without a guest, in VASP, 2 runs (216 atoms): 352 to 2,933 s each on 32 vCPUs (AMD EPYC).", "r²SCAN relaxation and single point of a guest at one site, in VASP, 10 runs (216 atoms): 1,853 to 6,978 s each on 32 vCPUs (AMD EPYC).", "HSE06 single points on r²SCAN's structures, in VASP, 3 runs (216 atoms): 2,424 to 3,281 s each on 32 vCPUs (AMD EPYC, Intel Xeon).", "PBEsol search for the perfect crystal's volume, in VASP (2 atoms): 11 s on 16 vCPUs (AMD EPYC).", "PBEsol single points on r²SCAN's structures, in VASP, 3 runs (216 atoms): 257 to 1,327 s each on 32 vCPUs (AMD EPYC, Intel Xeon)."]}